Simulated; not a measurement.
{"series": "Reactions of Al(CH3CH(CH3)O)(CH3)2 in the gas: exchange at Al–CH3CH(CH3)O", "what_changes": "the other molecule", "about": "These values are gathered from the members' own records, and the series may have further members that aren't given here. A pair of members is compared in the methods that have both. The methods disagree on it if two put it in opposite orders, each by more than any stated margin, and it's otherwise too close to tell if one is within that margin. Signs are counted likewise. A percentage is null where the mean size is within the margin. Agreement between methods doesn't show that they're right.", "quantities": [{"quantity": "the reaction's enthalpy at 298 K, in kJ/mol", "methods_and_checks": ["Single points in def2-TZVPD in PySCF, on ωB97X-D3(BJ) structures (or in a few cases ωB97X-V's) that the learned potential OrbMol-v2 proposed, with harmonic thermal terms. Each is one reaction of free molecules in the gas, which was listed by rule, and the pair may react faster in another way. Against measurements on small molecules, ωB97M-V missed three of our five marks. Its reaction enthalpies are off by 7 kJ/mol on average (8%) in 27 cases with no transition metal, which passed, and by 20 (24%) in 14 with one, which missed. Its 16 rates of abstraction are off threefold on average, which passed. Its 12 other rates are off twentyfold, and their changes between like cases by 106%, which missed. The worst are its only two of transition metals: Ti(NMe2)4 with NH3 is ten million times too slow, for no known reason, and Fe(CO)4 with H2, which changes spin, 20,000 times too fast. Its 20 activation energies are off by 7 kJ/mol (42%), which missed. In that order CCSD(T), which lacks that Ti case, is off by 6%, 16%, elevenfold, eightfold and 21%. Four more cases have no calculated rate. Nearly all the rates are of silanes and germanes, and none is of Mo, W, Ru, Rh or Ir, nor of an exchange between centres, a silylation, an addition to an oxo or a transfer of O."], "members": [{"member": "Al(CH3CH(CH3)O)(CH3)2 + AlCl3 → Al(CH3)2Cl + Al(CH3CH(CH3)O)Cl2", "note": "Its own record has doubts.", "ωB97M-V": -15.6, "PW6B95-D3(BJ)": -16.8, "PBE0-D3(BJ)": -16.4, "r²SCAN-D4": -15.3}, {"member": "Al(CH3CH(CH3)O)(CH3)2 + AlH3 → AlH(CH3)2 + AlH2(CH3CH(CH3)O)", "note": "Its own record has doubts.", "ωB97M-V": 3.4, "PW6B95-D3(BJ)": 2.4, "PBE0-D3(BJ)": 2.8, "r²SCAN-D4": 2.6}, {"member": "Al(CH3CH(CH3)O)(CH3)2 + BH3 → AlH(CH3)2 + BH2OCH(CH3)2", "note": "Its own record has doubts.", "ωB97M-V": -15.3, "PW6B95-D3(BJ)": -19.6, "PBE0-D3(BJ)": -20.1, "r²SCAN-D4": -14.8}, {"member": "Al(CH3CH(CH3)O)(CH3)2 + CH3C(O)OH → Al(CH3C(O)O)(CH3)2 + CH3CH(CH3)OH", "ωB97M-V": -75.0, "PW6B95-D3(BJ)": -76.8, "PBE0-D3(BJ)": -75.0, "r²SCAN-D4": -76.8}, {"member": "Al(CH3CH(CH3)O)(CH3)2 + CH3CH2OH → Al(CH3CH2O)(CH3)2 + CH3CH(CH3)OH", "note": "Its own record has doubts.", "ωB97M-V": 0.5, "PW6B95-D3(BJ)": 0.4, "PBE0-D3(BJ)": 0.3, "r²SCAN-D4": 0.2}, {"member": "Al(CH3CH(CH3)O)(CH3)2 + CH3OH → Al(CH3O)(CH3)2 + CH3CH(CH3)OH", "note": "Its own record has doubts.", "ωB97M-V": 1.2, "PW6B95-D3(BJ)": 0.9, "PBE0-D3(BJ)": 1.1, "r²SCAN-D4": 0.7}, {"member": "Al(CH3CH(CH3)O)(CH3)2 + CH3SH → Al(CH3S)(CH3)2 + CH3CH(CH3)OH", "note": "Its own record has doubts.", "ωB97M-V": 35.3, "PW6B95-D3(BJ)": 31.6, "PBE0-D3(BJ)": 25.4, "r²SCAN-D4": 32.7}, {"member": "Al(CH3CH(CH3)O)(CH3)2 + Ga(CH3)3 → Al(CH3)3 + Ga(CH3CH(CH3)O)(CH3)2", "ωB97M-V": 57.3, "PW6B95-D3(BJ)": 56.1, "PBE0-D3(BJ)": 55.2, "r²SCAN-D4": 54.3}, {"member": "Al(CH3CH(CH3)O)(CH3)2 + GeH4 → AlH(CH3)2 + GeH3OCH(CH3)2", "ωB97M-V": 122.0, "PW6B95-D3(BJ)": 121.7, "PBE0-D3(BJ)": 120.9, "r²SCAN-D4": 125.2}, {"member": "Al(CH3CH(CH3)O)(CH3)2 + HBr → Al(CH3)2Br + CH3CH(CH3)OH", "ωB97M-V": -25.6, "PW6B95-D3(BJ)": -28.0, "PBE0-D3(BJ)": -32.8, "r²SCAN-D4": -26.1}, {"member": "Al(CH3CH(CH3)O)(CH3)2 + HCOOH → Al(HCOO)(CH3)2 + CH3CH(CH3)OH", "ωB97M-V": -66.9, "PW6B95-D3(BJ)": -68.5, "PBE0-D3(BJ)": -66.6, "r²SCAN-D4": -68.6}, {"member": "Al(CH3CH(CH3)O)(CH3)2 + HCl → Al(CH3)2Cl + CH3CH(CH3)OH", "ωB97M-V": -26.9, "PW6B95-D3(BJ)": -29.0, "PBE0-D3(BJ)": -32.4, "r²SCAN-D4": -27.9}, {"member": "Al(CH3CH(CH3)O)(CH3)2 + HI → Al(CH3)2I + CH3CH(CH3)OH", "ωB97M-V": -12.3, "PW6B95-D3(BJ)": -16.3, "PBE0-D3(BJ)": -23.1, "r²SCAN-D4": -13.5}, {"member": "Al(CH3CH(CH3)O)(CH3)2 + In(CH3)3 → Al(CH3)3 + In(CH3CH(CH3)O)(CH3)2", "ωB97M-V": 75.7, "PW6B95-D3(BJ)": 73.7, "PBE0-D3(BJ)": 72.6, "r²SCAN-D4": 70.3}, {"member": "Al(CH3CH(CH3)O)(CH3)2 + N2H4 → Al(NH2NH)(CH3)2 + CH3CH(CH3)OH", "ωB97M-V": 44.6, "PW6B95-D3(BJ)": 43.0, "PBE0-D3(BJ)": 42.7, "r²SCAN-D4": 41.5}, {"member": "Al(CH3CH(CH3)O)(CH3)2 + PH3 → Al(CH3)2(PH2) + CH3CH(CH3)OH", "ωB97M-V": 100.1, "PW6B95-D3(BJ)": 94.8, "PBE0-D3(BJ)": 84.2, "r²SCAN-D4": 95.7}, {"member": "Al(CH3CH(CH3)O)(CH3)2 + Si2H6 → Al(SiH3)(CH3)2 + SiH3OCH(CH3)2", "ωB97M-V": 56.4, "PW6B95-D3(BJ)": 55.1, "PBE0-D3(BJ)": 54.7, "r²SCAN-D4": 59.1}, {"member": "Al(CH3CH(CH3)O)(CH3)2 + Si2H6 → AlH(CH3)2 + CH3CH(CH3)OSiH2SiH3", "note": "Its own record has doubts.", "ωB97M-V": 61.8, "PW6B95-D3(BJ)": 62.2, "PBE0-D3(BJ)": 62.4, "r²SCAN-D4": 65.9}, {"member": "Al(CH3CH(CH3)O)(CH3)2 + SiCl(CH3)3 → Al(CH3)2Cl + Si(CH3)3(OCH(CH3)2)", "note": "Its own record has doubts.", "ωB97M-V": -23.1, "PW6B95-D3(BJ)": -22.4, "PBE0-D3(BJ)": -21.6, "r²SCAN-D4": -22.2}, {"member": "Al(CH3CH(CH3)O)(CH3)2 + SiH2Cl2 → Al(CH3)2Cl + SiH2ClOCH(CH3)2", "note": "Its own record has doubts.", "ωB97M-V": -44.7, "PW6B95-D3(BJ)": -44.3, "PBE0-D3(BJ)": -44.0, "r²SCAN-D4": -44.0}, {"member": "Al(CH3CH(CH3)O)(CH3)2 + SiH3N(CH3)2 → Al(N(CH3)2)(CH3)2 + SiH3OCH(CH3)2", "ωB97M-V": 6.0, "PW6B95-D3(BJ)": 5.4, "PBE0-D3(BJ)": 6.4, "r²SCAN-D4": 4.9}, {"member": "Al(CH3CH(CH3)O)(CH3)2 + SiH4 → Al(SiH3)(CH3)2 + CH3CH(CH3)OH", "ωB97M-V": 150.3, "PW6B95-D3(BJ)": 141.0, "PBE0-D3(BJ)": 127.9, "r²SCAN-D4": 144.2}, {"member": "Al(CH3CH(CH3)O)(CH3)2 + Zn(C2H5)2 → Al(C2H5)(CH3)2 + Zn(CH3CH(CH3)O)(C2H5)", "ωB97M-V": 78.1, "PW6B95-D3(BJ)": 77.1, "PBE0-D3(BJ)": 74.3, "r²SCAN-D4": 74.6}], "agreement": {"margin": 4.0, "all methods": {"on_each_member's_sign": {"agree": 20, "disagree": 0, "too_close_to_tell": 3}, "on_each_pair's_order": {"agree": 239, "disagree": 0, "too_close_to_tell": 14}}, "PW6B95-D3(BJ) against ωB97M-V": {"on_each_member's_sign": {"agree": 20, "disagree": 0, "too_close_to_tell": 3}, "on_each_pair's_order": {"agree": 240, "disagree": 0, "too_close_to_tell": 13}, "mean_difference": -1.9, "mean_absolute_difference_as_percent_of_the_mean_size": 4.2, "mean_absolute_difference_in_changes_between_members_as_percent_of_their_mean_size": 3.4}, "PBE0-D3(BJ) against ωB97M-V": {"on_each_member's_sign": {"agree": 20, "disagree": 0, "too_close_to_tell": 3}, "on_each_pair's_order": {"agree": 239, "disagree": 0, "too_close_to_tell": 14}, "mean_difference": -3.84, "mean_absolute_difference_as_percent_of_the_mean_size": 8.7, "mean_absolute_difference_in_changes_between_members_as_percent_of_their_mean_size": 8.7}, "r²SCAN-D4 against ωB97M-V": {"on_each_member's_sign": {"agree": 20, "disagree": 0, "too_close_to_tell": 3}, "on_each_pair's_order": {"agree": 241, "disagree": 0, "too_close_to_tell": 12}, "mean_difference": -1.07, "mean_absolute_difference_as_percent_of_the_mean_size": 4.5, "mean_absolute_difference_in_changes_between_members_as_percent_of_their_mean_size": 4.3}}}, {"quantity": "the enthalpy of the fastest path's highest saddle over the free reactants at 298 K, in kJ/mol", "methods_and_checks": ["Single points in def2-TZVPD in PySCF, on ωB97X-D3(BJ) structures (or in a few cases ωB97X-V's) that the learned potential OrbMol-v2 proposed, with harmonic thermal terms. Each is one reaction of free molecules in the gas, which was listed by rule, and the pair may react faster in another way. Against measurements on small molecules, ωB97M-V missed three of our five marks. Its reaction enthalpies are off by 7 kJ/mol on average (8%) in 27 cases with no transition metal, which passed, and by 20 (24%) in 14 with one, which missed. Its 16 rates of abstraction are off threefold on average, which passed. Its 12 other rates are off twentyfold, and their changes between like cases by 106%, which missed. The worst are its only two of transition metals: Ti(NMe2)4 with NH3 is ten million times too slow, for no known reason, and Fe(CO)4 with H2, which changes spin, 20,000 times too fast. Its 20 activation energies are off by 7 kJ/mol (42%), which missed. In that order CCSD(T), which lacks that Ti case, is off by 6%, 16%, elevenfold, eightfold and 21%. Four more cases have no calculated rate. Nearly all the rates are of silanes and germanes, and none is of Mo, W, Ru, Rh or Ir, nor of an exchange between centres, a silylation, an addition to an oxo or a transfer of O."], "members": [{"member": "Al(CH3CH(CH3)O)(CH3)2 + CH3CH2OH → Al(CH3CH2O)(CH3)2 + CH3CH(CH3)OH", "note": "Its own record has doubts.", "ωB97M-V": -66.2, "PW6B95-D3(BJ)": -63.4, "PBE0-D3(BJ)": -72.0, "r²SCAN-D4": -77.6}, {"member": "Al(CH3CH(CH3)O)(CH3)2 + CH3OH → Al(CH3O)(CH3)2 + CH3CH(CH3)OH", "note": "Its own record has doubts.", "ωB97M-V": -64.0, "PW6B95-D3(BJ)": -61.0, "PBE0-D3(BJ)": -69.8, "r²SCAN-D4": -75.9}, {"member": "Al(CH3CH(CH3)O)(CH3)2 + CH3SH → Al(CH3S)(CH3)2 + CH3CH(CH3)OH", "note": "Its own record has doubts.", "ωB97M-V": -19.7, "PW6B95-D3(BJ)": -23.4, "PBE0-D3(BJ)": -37.6, "r²SCAN-D4": -39.5}, {"member": "Al(CH3CH(CH3)O)(CH3)2 + GeH4 → AlH(CH3)2 + GeH3OCH(CH3)2", "ωB97M-V": 44.3, "PW6B95-D3(BJ)": 37.9, "PBE0-D3(BJ)": 35.6, "r²SCAN-D4": 37.8}, {"member": "Al(CH3CH(CH3)O)(CH3)2 + PH3 → Al(CH3)2(PH2) + CH3CH(CH3)OH", "ωB97M-V": 71.6, "PW6B95-D3(BJ)": 67.4, "PBE0-D3(BJ)": 49.9, "r²SCAN-D4": 50.6}, {"member": "Al(CH3CH(CH3)O)(CH3)2 + Si2H6 → Al(SiH3)(CH3)2 + SiH3OCH(CH3)2", "ωB97M-V": 39.8, "PW6B95-D3(BJ)": 29.5, "PBE0-D3(BJ)": 28.0, "r²SCAN-D4": 32.2}, {"member": "Al(CH3CH(CH3)O)(CH3)2 + Si2H6 → AlH(CH3)2 + CH3CH(CH3)OSiH2SiH3", "note": "Its own record has doubts.", "ωB97M-V": 1.7, "PW6B95-D3(BJ)": -5.8, "PBE0-D3(BJ)": -6.0, "r²SCAN-D4": -1.8}, {"member": "Al(CH3CH(CH3)O)(CH3)2 + SiCl(CH3)3 → Al(CH3)2Cl + Si(CH3)3(OCH(CH3)2)", "note": "Its own record has doubts.", "ωB97M-V": -18.5, "PW6B95-D3(BJ)": -19.9, "PBE0-D3(BJ)": -15.5, "r²SCAN-D4": -14.5}, {"member": "Al(CH3CH(CH3)O)(CH3)2 + SiH4 → Al(SiH3)(CH3)2 + CH3CH(CH3)OH", "ωB97M-V": 123.2, "PW6B95-D3(BJ)": 115.5, "PBE0-D3(BJ)": 96.3, "r²SCAN-D4": 98.4}], "agreement": {"margin": 4.0, "all methods": {"on_each_member's_sign": {"agree": 8, "disagree": 0, "too_close_to_tell": 1}, "on_each_pair's_order": {"agree": 34, "disagree": 0, "too_close_to_tell": 2}}, "PW6B95-D3(BJ) against ωB97M-V": {"on_each_member's_sign": {"agree": 8, "disagree": 0, "too_close_to_tell": 1}, "on_each_pair's_order": {"agree": 34, "disagree": 0, "too_close_to_tell": 2}, "mean_difference": -3.93, "mean_absolute_difference_as_percent_of_the_mean_size": 10.5, "mean_absolute_difference_in_changes_between_members_as_percent_of_their_mean_size": 7.4}, "PBE0-D3(BJ) against ωB97M-V": {"on_each_member's_sign": {"agree": 8, "disagree": 0, "too_close_to_tell": 1}, "on_each_pair's_order": {"agree": 34, "disagree": 0, "too_close_to_tell": 2}, "mean_difference": -11.5, "mean_absolute_difference_as_percent_of_the_mean_size": 24.3, "mean_absolute_difference_in_changes_between_members_as_percent_of_their_mean_size": 14.5}, "r²SCAN-D4 against ωB97M-V": {"on_each_member's_sign": {"agree": 8, "disagree": 0, "too_close_to_tell": 1}, "on_each_pair's_order": {"agree": 34, "disagree": 0, "too_close_to_tell": 2}, "mean_difference": -11.4, "mean_absolute_difference_as_percent_of_the_mean_size": 24.6, "mean_absolute_difference_in_changes_between_members_as_percent_of_their_mean_size": 14.7}}}]}